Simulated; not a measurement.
{"series": "Wet etching by H₃O⁺ (hydrolysis), with 1 further water molecule: SiF₃ bound to SiH₃ through a bridge", "what_changes": "the bridge", "about": "These values are gathered from the members' own records, and the series may have further members that aren't given here. A pair of members is compared in the methods that have both. The methods disagree on it if two put it in opposite orders, each by more than any stated margin, and it's otherwise too close to tell if one is within that margin. Signs are counted likewise. A percentage is null where the mean size is within the margin. Agreement between methods doesn't show that they're right.", "quantities": [{"quantity": "the free-energy barrier at 25 °C, in kJ/mol, as the largest rise from the separate reactants, their complex or an intermediate", "methods_and_checks": ["Each cluster is a free molecule, whose name gives the bond that breaks after a dash, or as atoms 1 and 2 of its SMILES, and one step's rate isn't a film's etch rate. The functionals' values are def2-TZVPD single points by PySCF 2.15.1, in SMD water unless another continuum is named, on B3LYP-D4's structures, which a learned potential proposed, and with B3LYP-D4's vibrations. Any CCSD(T) is Psi4 1.11's DLPNO, with MP2's correction to the basis limit and ωB97M-V's solvation. The separate reactants are the cluster alone, and the etchant with its waters, each at 1 mol/L but for water, which is pure. Every method's barrier is along the path whose top is the lowest found by ωB97M-V, though it may start from a minimum beside that path, and every method's highest free energy is on that same path, which needn't be the lowest by the other methods. These calculations missed their check against measurements. ωB97M-V's barriers are 13 kJ/mol (17%) off on average for molecules in water, and order 49 of 53 clearly different pairs rightly, but its differences are about as far off as the measured ones are large. Against films' etch rates it's 27 kJ/mol (30%) off for Si, Ge and their compounds, and 44 (54%) too low for metals' oxides. It orders only 24 of 35 clear pairs of films rightly, and wrongly makes nitride faster than silica in dilute HF, and Ge slower than Si in H₂O₂.", "The continuum alone hydrates a small ion too weakly, so with few waters the separate reactants lie too high, by tens of kJ/mol where there are none, and the levels above them are too low. The barrier can still be much higher, with so little water to carry a proton or hydrate the group that leaves.", "Water's own path also runs in such a bath, so a barrier above water's doesn't mean that this etchant slows the step."], "members": [{"member": "SiF₃–OSiH₃", "note": "Associative. Its record lists a doubt.", "ωB97M-V": 105.8, "PBE0-D3(BJ)": 109.6, "r²SCAN-D4": 108.2, "LC-ωPBE-D3(BJ)": 107.4, "CCSD(T)": 109.3, "ωB97M-V in C-PCM": 107.7}, {"member": "SiF₃–NHSiH₃", "note": "Associative.", "ωB97M-V": 54.7, "PBE0-D3(BJ)": 55.3, "r²SCAN-D4": 57.2, "LC-ωPBE-D3(BJ)": 56.7, "CCSD(T)": 51.8, "ωB97M-V in C-PCM": 51.0}, {"member": "SiF₃–N(SiH₃)₂", "note": "Associative.", "ωB97M-V": 86.5, "PBE0-D3(BJ)": 93.7, "r²SCAN-D4": 93.0, "LC-ωPBE-D3(BJ)": 90.6, "CCSD(T)": 93.4}]}, {"quantity": "the path's highest free energy above the separate reactants at 25 °C, in kJ/mol", "methods_and_checks": ["Each cluster is a free molecule, whose name gives the bond that breaks after a dash, or as atoms 1 and 2 of its SMILES, and one step's rate isn't a film's etch rate. The functionals' values are def2-TZVPD single points by PySCF 2.15.1, in SMD water unless another continuum is named, on B3LYP-D4's structures, which a learned potential proposed, and with B3LYP-D4's vibrations. Any CCSD(T) is Psi4 1.11's DLPNO, with MP2's correction to the basis limit and ωB97M-V's solvation. The separate reactants are the cluster alone, and the etchant with its waters, each at 1 mol/L but for water, which is pure. Every method's barrier is along the path whose top is the lowest found by ωB97M-V, though it may start from a minimum beside that path, and every method's highest free energy is on that same path, which needn't be the lowest by the other methods. These calculations missed their check against measurements. ωB97M-V's barriers are 13 kJ/mol (17%) off on average for molecules in water, and order 49 of 53 clearly different pairs rightly, but its differences are about as far off as the measured ones are large. Against films' etch rates it's 27 kJ/mol (30%) off for Si, Ge and their compounds, and 44 (54%) too low for metals' oxides. It orders only 24 of 35 clear pairs of films rightly, and wrongly makes nitride faster than silica in dilute HF, and Ge slower than Si in H₂O₂.", "The continuum alone hydrates a small ion too weakly, so with few waters the separate reactants lie too high, by tens of kJ/mol where there are none, and the levels above them are too low. The barrier can still be much higher, with so little water to carry a proton or hydrate the group that leaves.", "Water's own path also runs in such a bath, so a barrier above water's doesn't mean that this etchant slows the step."], "members": [{"member": "SiF₃–OSiH₃", "ωB97M-V": 105.8, "PBE0-D3(BJ)": 109.6, "r²SCAN-D4": 108.2, "LC-ωPBE-D3(BJ)": 107.4, "CCSD(T)": 109.3, "ωB97M-V in C-PCM": 107.7}, {"member": "SiF₃–NHSiH₃", "ωB97M-V": 54.7, "PBE0-D3(BJ)": 55.3, "r²SCAN-D4": 57.2, "LC-ωPBE-D3(BJ)": 56.7, "CCSD(T)": 51.8, "ωB97M-V in C-PCM": 43.4}, {"member": "SiF₃–N(SiH₃)₂", "ωB97M-V": 86.5, "PBE0-D3(BJ)": 93.7, "r²SCAN-D4": 93.0, "LC-ωPBE-D3(BJ)": 90.6, "CCSD(T)": 93.4}]}]}